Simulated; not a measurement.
{"material": "F-43m AlSb(110) on Fd-3m ZnGa₂O₄(110)", "family": "junctions of semiconductors and insulators", "design": {"substrate": "ZnGa2O4", "film": "AlSb", "fit": 1}, "method": "One abrupt interface between two stoichiometric slabs in vacuum, at 0 K, with the film strained to the substrate. Indices are on the axes of each space group's standard setting. Each crystal was relaxed beforehand in r²SCAN+rVV10 in VASP. The learned potential PET-MAD ranked its faces and endings, and with D3 chose the arrangement, and but for magnetic metals and some other magnets set the film's thinning and inner displacements and each slab's far face, which DFT holds as they are. r²SCAN+rVV10 in our DFT code (PAW, 480 eV, dipole correction) relaxed up to 6 Å on each side of the interface, and the same atoms of each slab alone, for up to three pairs of endings. The values are those of the pair with the highest work of separation less the cost of its two cuts, which is the potential's less what the bare slabs gain in DFT. Band edges are those of the unstrained bulk crystals in HSE06, plus any spin–orbit shift from r²SCAN in VASP, lined up by the atoms' potentials in each slab's middle, and followed to the interface along any field there.", "check_against_measurements": {"summary": "The valence offsets were compared with published measurements on 103 pairs, whatever face was measured, and the conduction offsets on 40, many of them derived from measured gaps. They were 0.91 and 0.93 eV off (root mean square). Half of the valence offsets were within 0.38 eV, but 19 missed by over 1 eV, and the worst by 3.9 eV. Sorted afterwards, those with a face that is said to be made neutral by a partly filled plane, or with a warning of a field, did no better than predicting no change, and those with a gap of over 6 eV were about 1.2 eV off. The work and the dipole are unchecked. About a fifth of the library was added after this comparison: most of its magnets, ordered alloys and semimetals, every crystal of over 24 atoms, and those with Pr, Nd or a noble gas.", "properties": {"valence offset": {"bar": "missed, with a mean error in a change of 0.92 eV, against a bar of 0.35 and 1.76 for predicting no change", "least_change_taken_as_resolved": "0.95 eV"}, "conduction offset": {"bar": "missed, with a mean error in a change of 0.70 eV, against a bar of 0.35 and 1.42 for predicting no change", "least_change_taken_as_resolved": "0.95 eV"}}}, "known_limit": "Our DFT code often warns that a k-mesh, which is shifted off Γ, lacks the crystal's symmetry. For 107 bulk crystals with that warning, the HSE06 gaps were within 0.1 eV of VASP's. Its effect on the slabs is untested.", "warnings": ["Nothing tests how far the two crystals would react in time, or whether this interface could be grown. Other faces, endings or oxygen contents can give very different values."], "caution": "Some of these results are doubtful; see the notes after them.", "substrate": {"formula": "ZnGa2O4", "space_group": "Fd-3m", "lattice_lengths_A": [8.322, 8.322, 8.322], "face": "(110)", "cells_in_the_ending": 1, "outer_planes_before_relaxing": "GaO₂, Zn₂Ga₂O₄ at 1.6 Å, Ga₂O₄ at 3.1 Å (the cut goes through a plane of Ga₂O₄, and leaves it partly filled, with GaO₂)", "on_the_relaxed_bare_face": "each element's outermost atom lies at a depth of 0.0 Å for O, 0.4 Å for Ga and 1.4 Å for Zn", "hse06_gap_eV": 4.42, "r2scan_rvv10_gap_without_spin_orbit_coupling_eV": 3.2, "spin_orbit_coupling_included": true, "bare_ionisation_energy_eV": 8.62, "bare_electron_affinity_eV": 4.2}, "film": {"formula": "AlSb", "space_group": "F-43m", "lattice_lengths_A": [6.165, 6.165, 6.165], "face": "(110)", "cells_in_the_ending": 1, "outer_planes_before_relaxing": "AlSb, AlSb at 2.2 Å", "on_the_relaxed_bare_face": "each element's outermost atom lies at a depth of 0.0 Å for Sb and 0.9 Å for Al", "note": "The lattice lengths are the unstrained crystal's, and the bare levels the strained film's.", "hse06_gap_eV": 1.55, "r2scan_rvv10_gap_without_spin_orbit_coupling_eV": 1.45, "spin_orbit_coupling_included": true, "bare_ionisation_energy_eV": 4.85, "bare_electron_affinity_eV": 3.3}, "fit": "2 cells of AlSb(110) on 1 of ZnGa₂O₄(110), with [001] along [1-10], in 49.0 Å² and 142 atoms; the film is strained by −4.5% and −4.5% in the plane and +3.3% along its normal", "values": {"valence_offset_eV": 3.71, "conduction_offset_eV": 0.84, "work_of_separation_J_per_m2": 1.54, "shortest_distance_across_A": 1.8, "interface_dipole_eV": -0.06, "alignment": "staggered (type II), with the lower conduction edge in ZnGa₂O₄ and the higher valence edge in AlSb"}, "standard_errors": {}, "definitions": {"valence_offset_eV": "The film's valence edge less the substrate's.", "conduction_offset_eV": "The film's conduction edge less the substrate's.", "work_of_separation_J_per_m2": "The energy to part the interface into two relaxed slabs, with the film still strained.", "shortest_distance_across_A": "The shortest distance between an atom of the substrate and one of the film.", "interface_dipole_eV": "How far joining raises the film's levels against the substrate's, from where a common vacuum level puts them."}, "search": ["the learned potential PET-MAD, with D3's dispersion, relaxed 32 placings, and has a work of separation of 1.56 J/m² for this one", "ZnGa₂O₄ ends, before relaxing and in one cell of its face, in GaO₂, Zn₂Ga₂O₄ at 1.6 Å, Ga₂O₄ at 3.1 Å (the cut goes through a plane of Ga₂O₄, and leaves it partly filled, with GaO₂)", "AlSb ends, before relaxing and in one cell of its face, in AlSb, AlSb at 2.2 Å"], "other_endings": [], "bonding": "shortest distance across 1.80 Å (Al–O, the film's atom first); contacts within 1.17 times their covalent radii and 0.7 Å of both atoms' shortest: Al–O 4.1 per nm² at 1.80–1.84 Å, Sb–Zn 2.0 per nm² at 2.84 Å, Sb–Ga 2.0 per nm² at 2.86 Å", "structure": {"cell_A": [[5.885, 0.0, 0.0], [0.0, 8.322, 0.0], [0.0, 0.0, 60.48]], "symbols": "O Ga O Zn Zn Ga Ga O O O O O O Ga Ga O O Zn Zn Ga Ga O O O O O O Ga Ga O O Zn Zn Ga Ga O O O O O O Ga Ga O O Zn Zn Ga Ga O O O O O O Ga Ga O O Zn Zn Ga Ga O O O O O O Ga Ga O O Zn Zn Ga Ga O O O O O O Ga Ga O O Zn Zn Ga Ga O O O O O Ga O Al Sb Al Sb Al Sb Al Sb Al Sb Al Sb Al Sb Al Sb Al Sb Al Sb Al Sb Al Sb Al Sb Al Sb Al Sb Al Sb Al Sb Al Sb Al Sb Al Sb Al Sb Al Sb", "substrate_atoms": 98, "positions_from_the_learned_potential_A": [[2.95, 4.87, 7.72], [2.95, 3.18, 8.15], [2.94, 1.29, 8.1], [2.94, 6.18, 9.12], [5.88, 3.94, 9.73], [1.6, 0.92, 9.5], [4.28, 0.91, 9.51], [4.34, 2.92, 9.48], [4.46, 7.41, 9.43], [1.55, 2.93, 9.47], [1.43, 7.41, 9.43], [2.94, 1.16, 10.88], [0.0, 0.96, 10.61], [0.0, 7.22, 10.68], [2.94, 3.12, 10.96], [2.94, 5.07, 10.99], [0.0, 5.3, 11.0], [5.88, 2.03, 12.32], [2.94, 8.23, 12.4], [4.4, 5.24, 12.34], [1.49, 5.24, 12.34], [1.31, 7.18, 12.32], [1.58, 3.22, 12.36], [4.57, 7.18, 12.32], [4.31, 3.22, 12.36], [0.0, 5.3, 13.67], [2.94, 5.11, 13.67], [2.94, 3.12, 13.8], [0.0, 7.28, 13.8], [0.0, 0.95, 13.94], [2.94, 1.14, 13.94], [2.94, 6.24, 15.27], [0.0, 4.16, 15.27], [1.47, 1.04, 15.27], [4.41, 1.04, 15.27], [4.28, 3.03, 15.27], [4.55, 7.38, 15.27], [1.61, 3.03, 15.27], [1.34, 7.38, 15.27], [2.94, 1.14, 16.61], [0.0, 0.95, 16.61], [0.0, 7.28, 16.75], [2.94, 3.12, 16.75], [2.94, 5.11, 16.88], [0.0, 5.3, 16.88], [0.0, 2.08, 18.22], [2.94, 0.0, 18.22], [4.41, 5.2, 18.22], [1.47, 5.2, 18.22], [1.34, 7.19, 18.22], [1.61, 3.22, 18.22], [4.55, 7.19, 18.22], [4.28, 3.22, 18.22], [0.0, 5.3, 19.55], [2.94, 5.11, 19.55], [2.94, 3.12, 19.69], [0.0, 7.28, 19.69], [0.0, 0.95, 19.82], [2.94, 1.14, 19.82], [2.94, 6.24, 21.16], [0.0, 4.16, 21.16], [1.47, 1.04, 21.16], [4.41, 1.04, 21.16], [4.28, 3.03, 21.16], [4.55, 7.38, 21.16], [1.61, 3.03, 21.16], [1.34, 7.38, 21.16], [2.94, 1.14, 22.5], [0.0, 0.95, 22.5], [0.0, 7.28, 22.63], [2.94, 3.12, 22.63], [2.94, 5.11, 22.76], [0.0, 5.3, 22.76], [5.88, 2.09, 24.06], [2.94, 8.23, 24.01], [4.42, 5.21, 24.09], [1.47, 5.22, 24.08], [1.31, 7.17, 24.12], [1.59, 3.23, 24.09], [4.58, 7.17, 24.12], [4.29, 3.23, 24.07], [0.01, 5.26, 25.53], [2.94, 5.1, 25.43], [2.94, 3.14, 25.47], [0.01, 7.21, 25.68], [0.03, 1.04, 25.78], [2.93, 1.17, 25.57], [2.93, 6.31, 26.99], [0.04, 4.09, 27.11], [1.57, 0.98, 26.91], [4.34, 0.98, 26.83], [4.3, 2.98, 26.91], [4.47, 7.47, 26.92], [1.65, 2.95, 27.04], [1.41, 7.48, 26.96], [3.02, 1.25, 28.41], [3.05, 3.28, 28.33], [2.91, 5.12, 28.57], [4.35, 1.26, 51.88], [5.62, 3.34, 52.76], [0.84, 3.35, 50.32], [2.42, 1.27, 50.12], [3.84, 1.26, 47.9], [5.41, 3.34, 47.98], [0.88, 3.33, 45.69], [2.43, 1.25, 45.69], [3.82, 1.25, 43.44], [5.37, 3.33, 43.44], [0.88, 3.33, 41.19], [2.43, 1.25, 41.19], [3.82, 1.25, 38.94], [5.37, 3.33, 38.94], [0.88, 3.33, 36.69], [2.43, 1.25, 36.69], [3.8, 1.26, 34.41], [5.38, 3.33, 34.44], [0.87, 3.37, 32.16], [2.41, 1.25, 32.18], [3.94, 1.04, 30.0], [5.47, 3.36, 29.85], [4.35, 5.42, 51.88], [5.62, 7.5, 52.76], [0.84, 7.51, 50.32], [2.42, 5.43, 50.12], [3.84, 5.42, 47.9], [5.41, 7.5, 47.98], [0.88, 7.5, 45.69], [2.43, 5.41, 45.69], [3.82, 5.42, 43.44], [5.37, 7.5, 43.44], [0.88, 7.5, 41.19], [2.43, 5.41, 41.19], [3.82, 5.42, 38.94], [5.37, 7.5, 38.94], [0.88, 7.5, 36.69], [2.43, 5.41, 36.69], [3.81, 5.41, 34.43], [5.36, 7.5, 34.47], [0.79, 7.51, 32.17], [2.43, 5.46, 32.2], [3.93, 5.54, 29.99], [5.67, 7.48, 29.76]], "relaxed_positions_A": [[2.95, 4.87, 7.72], [2.95, 3.18, 8.15], [2.94, 1.29, 8.1], [2.94, 6.18, 9.12], [5.88, 3.94, 9.73], [1.6, 0.92, 9.5], [4.28, 0.91, 9.51], [4.34, 2.92, 9.48], [4.46, 7.41, 9.43], [1.55, 2.93, 9.47], [1.43, 7.41, 9.43], [2.94, 1.16, 10.88], [0.0, 0.96, 10.61], [0.0, 7.22, 10.68], [2.94, 3.12, 10.96], [2.94, 5.07, 10.99], [0.0, 5.3, 11.0], [5.88, 2.03, 12.32], [2.94, 8.23, 12.4], [4.4, 5.24, 12.34], [1.49, 5.24, 12.34], [1.31, 7.18, 12.32], [1.58, 3.22, 12.36], [4.57, 7.18, 12.32], [4.31, 3.22, 12.36], [0.0, 5.3, 13.67], [2.94, 5.11, 13.67], [2.94, 3.12, 13.8], [0.0, 7.28, 13.8], [0.0, 0.95, 13.94], [2.94, 1.14, 13.94], [2.94, 6.24, 15.27], [0.0, 4.16, 15.27], [1.47, 1.04, 15.27], [4.41, 1.04, 15.27], [4.28, 3.03, 15.27], [4.55, 7.38, 15.27], [1.61, 3.03, 15.27], [1.34, 7.38, 15.27], [2.94, 1.14, 16.61], [0.0, 0.95, 16.61], [0.0, 7.28, 16.75], [2.94, 3.12, 16.75], [2.94, 5.11, 16.88], [0.0, 5.3, 16.88], [0.0, 2.08, 18.22], [2.94, 0.0, 18.22], [4.41, 5.2, 18.22], [1.47, 5.2, 18.22], [1.34, 7.19, 18.22], [1.61, 3.22, 18.22], [4.55, 7.19, 18.22], [4.28, 3.22, 18.22], [0.0, 5.3, 19.55], [2.94, 5.11, 19.55], [2.94, 3.12, 19.69], [0.0, 7.28, 19.69], [0.0, 0.95, 19.82], [2.94, 1.14, 19.82], [2.94, 6.24, 21.16], [0.0, 4.16, 21.16], [1.47, 1.04, 21.16], [4.41, 1.04, 21.16], [4.28, 3.03, 21.16], [4.55, 7.38, 21.16], [1.61, 3.03, 21.16], [1.34, 7.38, 21.16], [2.94, 1.14, 22.5], [0.0, 0.95, 22.5], [0.0, 7.28, 22.63], [2.94, 3.12, 22.63], [2.94, 5.11, 22.76], [0.0, 5.3, 22.76], [5.88, 2.08, 24.09], [2.94, 8.24, 24.05], [4.42, 5.21, 24.11], [1.47, 5.21, 24.1], [1.31, 7.17, 24.1], [1.59, 3.23, 24.07], [4.58, 7.17, 24.1], [4.29, 3.23, 24.06], [0.01, 5.25, 25.51], [2.94, 5.09, 25.42], [2.94, 3.14, 25.48], [0.02, 7.22, 25.69], [0.03, 1.02, 25.77], [2.93, 1.17, 25.58], [2.93, 6.3, 27.02], [0.05, 4.09, 27.14], [1.57, 0.98, 26.94], [4.35, 0.98, 26.85], [4.31, 2.98, 26.9], [4.46, 7.46, 26.89], [1.66, 2.96, 27.03], [1.42, 7.47, 26.92], [3.02, 1.24, 28.4], [3.06, 3.28, 28.34], [2.91, 5.12, 28.58], [4.33, 1.32, 51.91], [5.6, 3.4, 52.78], [0.82, 3.41, 50.35], [2.4, 1.33, 50.15], [3.82, 1.32, 47.93], [5.38, 3.4, 48.01], [0.85, 3.39, 45.72], [2.41, 1.31, 45.72], [3.8, 1.31, 43.47], [5.35, 3.39, 43.47], [0.85, 3.39, 41.22], [2.41, 1.31, 41.22], [3.8, 1.31, 38.97], [5.35, 3.39, 38.96], [0.85, 3.39, 36.71], [2.41, 1.31, 36.71], [3.79, 1.3, 34.45], [5.35, 3.39, 34.45], [0.9, 3.42, 32.22], [2.42, 1.3, 32.18], [3.91, 1.07, 30.01], [5.48, 3.39, 29.85], [4.33, 5.48, 51.91], [5.6, 7.56, 52.78], [0.82, 7.57, 50.35], [2.4, 5.49, 50.15], [3.82, 5.48, 47.93], [5.38, 7.56, 48.01], [0.85, 7.55, 45.72], [2.41, 5.47, 45.72], [3.8, 5.47, 43.47], [5.35, 7.55, 43.47], [0.85, 7.55, 41.22], [2.41, 5.47, 41.22], [3.8, 5.47, 38.97], [5.35, 7.55, 38.96], [0.85, 7.55, 36.71], [2.41, 5.47, 36.71], [3.79, 5.47, 34.46], [5.35, 7.55, 34.47], [0.79, 7.57, 32.18], [2.43, 5.53, 32.2], [3.92, 5.57, 30.0], [5.67, 7.52, 29.74]], "largest_force_eV_per_A": 0.068}, "notes_on_the_results": {"warnings": ["ZnGa₂O₄'s bare levels, and so the dipole, are those of its partly filled plane, and may be far from a real surface's. So may the line-up, where the crystals hardly bond."]}, "run_times": ["structure search with the learned potential PET-MAD and D3 (142 atoms): 346 s on 16 vCPUs (AMD EPYC).", "r²SCAN+rVV10 potentials and edges of a bulk crystal in our DFT code, 2 runs (2 to 14 atoms): 4 to 8 s each on 16 vCPUs (AMD EPYC).", "HSE06 band edges of a bulk crystal in our DFT code, 2 runs (2 to 14 atoms): 15 to 18 s each on 16 vCPUs (AMD EPYC, Intel Xeon).", "r²SCAN+rVV10 relaxation of a slab in our DFT code, 3 runs (44 to 142 atoms): 14 to 312 s each on 16 vCPUs (AMD EPYC).", "r²SCAN+rVV10 single point of a slab in our DFT code, 3 runs (44 to 142 atoms): 50 to 270 s each on 16 vCPUs (AMD EPYC, Intel Xeon)."]}